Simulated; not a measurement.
{"material": "Pnnm PtGe₂(010) on I-42d CuBS₂(110)", "family": "metals on semiconductors and insulators", "design": {"substrate": "CuBS2", "film": "PtGe2", "fit": 1}, "method": "One abrupt interface between two stoichiometric slabs in vacuum, at 0 K, with the film strained to the substrate. Indices are on the axes of each space group's standard setting. Each crystal was relaxed beforehand in r²SCAN+rVV10 in VASP. The learned potential PET-MAD ranked its faces and endings, and with D3 chose the arrangement, and but for magnetic metals and some other magnets set the film's thinning and inner displacements and each slab's far face, which DFT holds as they are. r²SCAN+rVV10 in our DFT code (PAW, 480 eV, dipole correction) relaxed up to 6 Å on each side of the interface, and the same atoms of each slab alone, for up to three pairs of endings. The values are those of the pair with the highest work of separation less the cost of its two cuts, which is the potential's less what the bare slabs gain in DFT. Band edges are those of the unstrained bulk crystals in HSE06, plus any spin–orbit shift from r²SCAN in VASP, lined up by the atoms' potentials in each slab's middle, and followed to the interface along any field there.", "check_against_measurements": {"summary": "The barriers were compared with published measurements on 249 pairs, whatever face was measured and with a pair's two barriers related by its measured gap, and were 0.45 eV off for electrons and 0.53 for holes (root mean square), with the largest misses on wide gaps. Their differences between two substrates under one metal beat predicting none, though for electrons only narrowly without the gaps of over 5 eV, but those between two metals on one substrate didn't: they were 0.44 eV off against 0.38, though 70% of those measured at 0.2 eV or more had the right sign. The works were compared with those of 62 pairs, mostly from liquid drops on ceramics or glass and then raised by 28% (the median by which the solid metals' calculated surface energies exceed their liquids' measured surface tensions), and were 0.76 J/m² too high on average, most of all on nitrides, SiC and diamond, and their differences were worse than predicting none (1.04 against 0.54 J/m²). The dipole is unchecked. Where two metals' barriers were calculated to differ by 0.65 eV or more, the measured difference was typically a third of that, so a ranking of metals is the calculation's, and may not hold in real contacts. The 25 electron barriers that were calculated at 0.6 eV or less, with 1.5 eV or more for holes, were 0.5 eV too low on average. About a fifth of the library was added after this comparison: most of its magnets, ordered alloys and semimetals, every crystal of over 24 atoms, and those with Pr, Nd or a noble gas. Eleven electron barriers with those metals, seven of them Cr's, were then 0.77 eV off, or 0.43 without Cr on BN, which was 2.2 eV too low. Three more were stopped unfinished.", "properties": {"electron barrier": {"bar": "missed, with an error in a change of substrate of 0.63 eV, against a bar of 0.40 and 1.31 for predicting no change", "least_change_taken_as_resolved": "0.65 eV"}, "hole barrier": {"bar": "missed, with an error in a change of substrate of 0.80 eV, against a bar of 0.40 and 1.71 for predicting no change", "least_change_taken_as_resolved": "0.8 eV"}}, "failed": {"a barrier's change between two metals on one substrate": "an error of 0.44 eV, against a bar of 0.40 and 0.38 for predicting no change", "work of separation": "an error in a change of 1.04 J/m², against a bar of 0.45 and 0.54 for predicting no change"}}, "known_limit": "Against measurements of liquid metals on crystals with a gap, this method's works of separation did worse than predicting no change. They are those of ideal, clean faces, and can be many times the measured ones, above all on diamond, SiC and nitrides. Our DFT code often warns that a k-mesh, which is shifted off Γ, lacks the crystal's symmetry. For 107 bulk crystals with that warning, the HSE06 gaps were within 0.1 eV of VASP's. Its effect on the slabs is untested.", "warnings": ["Nothing tests how far the two crystals would react in time, or whether this interface could be grown. Other faces, endings or oxygen contents can give very different values."], "substrate": {"formula": "CuBS2", "space_group": "I-42d", "lattice_lengths_A": [4.974, 4.974, 9.012], "face": "(110)", "cells_in_the_ending": 1, "outer_planes_before_relaxing": "CuBS, S at 0.4 Å, CuBS at 1.9 Å, S at 2.1 Å", "on_the_relaxed_bare_face": "each element's outermost atom lies at a depth of 0.0 Å for S, 0.8 Å for Cu and 1.0 Å for B", "hse06_gap_eV": 2.74, "r2scan_rvv10_gap_without_spin_orbit_coupling_eV": 1.91, "spin_orbit_coupling_included": true, "bare_ionisation_energy_eV": 6.03, "bare_electron_affinity_eV": 3.29}, "film": {"formula": "PtGe2", "space_group": "Pnnm", "lattice_lengths_A": [5.759, 6.216, 2.939], "face": "(010)", "cells_in_the_ending": 1, "outer_planes_before_relaxing": "Ge, Pt at 0.8 Å, Ge at 1.6 Å", "on_the_relaxed_bare_face": "each element's outermost atom lies at a depth of 0.0 Å for Ge and 1.1 Å for Pt", "note": "The lattice lengths are the unstrained crystal's, and the bare levels the strained film's.", "bare_work_function_eV": 4.95}, "fit": "4 cells of PtGe₂(010) on 2 of CuBS₂(110), with [001] along [1-11], in 63.4 Å² and 136 atoms; the film is strained by −2.6% and −3.8% in the plane and +2.6% along its normal", "values": {"electron_barrier_eV": 1.34, "hole_barrier_eV": 1.4, "work_of_separation_J_per_m2": 0.91, "shortest_distance_across_A": 2.1, "interface_dipole_eV": 0.32}, "standard_errors": {}, "definitions": {"electron_barrier_eV": "The substrate's conduction edge less the Fermi level.", "hole_barrier_eV": "The Fermi level less the substrate's valence edge.", "work_of_separation_J_per_m2": "The energy to part the interface into two relaxed slabs, with the film still strained.", "shortest_distance_across_A": "The shortest distance between an atom of the substrate and one of the film.", "interface_dipole_eV": "How far joining raises the film's levels against the substrate's, from where a common vacuum level puts them."}, "search": ["the learned potential PET-MAD, with D3's dispersion, relaxed 32 placings, and has a work of separation of 0.87 J/m² for this one", "CuBS₂ ends, before relaxing and in one cell of its face, in CuBS, S at 0.4 Å, CuBS at 1.9 Å, S at 2.1 Å", "PtGe₂ ends, before relaxing and in one cell of its face, in Ge, Pt at 0.8 Å, Ge at 1.6 Å"], "other_endings": [], "bonding": "shortest distance across 2.10 Å (Ge–B, the film's atom first); contacts within 1.17 times their covalent radii and 0.7 Å of both atoms' shortest: Ge–B 3.2 per nm² at 2.10–2.15 Å, Ge–S 3.2 per nm² at 2.40–2.52 Å, Pt–S 1.6 per nm² at 2.57 Å, Pt–Cu 3.2 per nm² at 2.81 Å", "structure": {"cell_A": [[5.716, 0.0, 0.0], [-2.775, 11.091, 0.0], [0.0, 0.0, 44.8]], "symbols": "S Cu B S S Cu B S S Cu B S S Cu B S S Cu B S S Cu B S S Cu B S S Cu B S S Cu B S S Cu B S S Cu B S S Cu B S S Cu B S S Cu B S S Cu B S S Cu B S S Cu B S S Cu B S S Cu B S S Cu B S S Cu B S S Cu B S Ge Pt Ge Ge Pt Ge Ge Pt Ge Ge Pt Ge Ge Pt Ge Ge Pt Ge Ge Pt Ge Ge Pt Ge Ge Pt Ge Ge Pt Ge Ge Pt Ge Ge Pt Ge Ge Pt Ge Ge Pt Ge Ge Pt Ge Ge Pt Ge", "substrate_atoms": 88, "positions_from_the_learned_potential_A": [[1.77, 0.6, 6.76], [2.41, 2.56, 7.55], [-2.36, 11.0, 7.69], [4.42, 3.59, 7.39], [4.9, 0.78, 8.79], [2.65, 0.03, 8.79], [-0.67, 2.72, 8.99], [1.16, 3.33, 9.21], [4.03, 3.3, 10.56], [2.94, 11.07, 10.76], [2.17, 2.78, 10.76], [2.09, 0.84, 10.91], [1.39, 3.61, 12.32], [-0.69, 2.77, 12.51], [2.86, -0.0, 12.51], [4.71, 0.55, 12.7], [1.86, 0.55, 14.08], [2.16, 2.77, 14.27], [0.0, 0.0, 14.27], [4.25, 3.61, 14.45], [4.94, 0.84, 15.84], [2.86, 0.0, 16.03], [-0.69, 2.77, 16.03], [1.16, 3.32, 16.21], [4.02, 3.32, 17.6], [0.0, 0.0, 17.79], [2.16, 2.77, 17.79], [2.08, 0.84, 17.97], [1.39, 3.61, 19.36], [-0.69, 2.77, 19.54], [2.86, -0.0, 19.54], [4.71, 0.55, 19.73], [1.85, 0.55, 21.14], [2.09, 2.77, 21.31], [5.71, 0.01, 21.3], [4.18, 3.61, 21.47], [4.87, 0.85, 22.87], [1.48, 5.6, 23.04], [4.95, 2.77, 23.02], [1.02, 3.36, 23.22], [3.79, 3.38, 24.57], [5.7, 0.02, 24.78], [1.91, 2.75, 24.79], [1.99, 0.91, 25.08], [0.38, 6.14, 6.76], [1.02, 8.1, 7.55], [-0.97, 5.46, 7.69], [3.03, 9.14, 7.39], [3.51, 6.33, 8.79], [1.27, 5.57, 8.79], [-2.05, 8.27, 8.99], [-0.23, 8.87, 9.21], [2.64, 8.84, 10.56], [4.33, 5.52, 10.76], [0.78, 8.32, 10.76], [0.7, 6.39, 10.91], [0.0, 9.16, 12.32], [-2.08, 8.32, 12.51], [1.47, 5.55, 12.51], [3.33, 6.09, 12.7], [0.47, 6.09, 14.08], [0.78, 8.32, 14.27], [-1.39, 5.55, 14.27], [2.86, 9.16, 14.45], [3.56, 6.39, 15.84], [1.47, 5.55, 16.03], [-2.08, 8.32, 16.03], [-0.23, 8.86, 16.21], [2.63, 8.86, 17.6], [-1.39, 5.55, 17.79], [0.78, 8.32, 17.79], [0.7, 6.39, 17.97], [0.0, 9.16, 19.36], [-2.08, 8.32, 19.54], [1.47, 5.55, 19.54], [3.33, 6.09, 19.73], [0.47, 6.09, 21.1], [0.84, 8.31, 21.26], [-1.38, 5.54, 21.29], [2.92, 9.16, 21.49], [3.62, 6.38, 22.89], [2.8, 0.04, 23.17], [-1.9, 8.3, 23.01], [-0.08, 8.9, 23.25], [2.82, 8.86, 24.54], [-1.15, 5.58, 24.85], [0.98, 8.26, 24.75], [0.92, 6.41, 25.05], [2.36, 0.93, 38.04], [0.93, 2.77, 36.94], [2.37, 4.72, 36.24], [0.91, 1.94, 34.65], [2.38, 5.58, 33.85], [0.94, 3.72, 32.97], [2.35, 0.92, 31.51], [0.92, 2.8, 30.65], [2.36, 4.71, 29.83], [0.83, 1.87, 28.33], [2.37, 5.57, 27.52], [1.13, 3.57, 26.63], [-0.46, 6.48, 38.04], [-1.89, 8.32, 36.94], [-0.45, 10.26, 36.24], [3.81, 7.48, 34.65], [2.33, 0.03, 33.85], [-1.88, 9.26, 32.97], [-0.46, 6.47, 31.52], [-1.87, 8.35, 30.64], [-0.46, 10.27, 29.79], [3.86, 7.3, 28.39], [2.29, 0.1, 27.47], [-1.9, 9.14, 26.8], [5.21, 0.93, 38.04], [3.79, 2.77, 36.94], [-0.49, 4.72, 36.24], [3.77, 1.94, 34.65], [-0.48, 5.58, 33.85], [3.8, 3.72, 32.97], [5.21, 0.93, 31.53], [3.78, 2.81, 30.64], [-0.47, 4.71, 29.82], [3.84, 1.76, 28.41], [-0.38, 5.5, 27.46], [3.88, 3.66, 26.93], [2.4, 6.48, 38.04], [0.97, 8.32, 36.94], [2.41, 10.26, 36.24], [0.95, 7.48, 34.65], [5.19, 0.03, 33.85], [0.98, 9.26, 32.97], [2.39, 6.49, 31.52], [0.97, 8.36, 30.66], [2.4, 10.24, 29.84], [0.96, 7.47, 28.35], [2.36, 10.96, 27.47], [0.75, 9.18, 26.63]], "relaxed_positions_A": [[1.77, 0.6, 6.76], [2.41, 2.56, 7.55], [-2.36, 11.0, 7.69], [4.42, 3.59, 7.39], [4.9, 0.78, 8.79], [2.65, 0.03, 8.79], [-0.67, 2.72, 8.99], [1.16, 3.33, 9.21], [4.03, 3.3, 10.56], [2.94, 11.07, 10.76], [2.17, 2.78, 10.76], [2.09, 0.84, 10.91], [1.39, 3.61, 12.32], [-0.69, 2.77, 12.51], [2.86, 0.0, 12.51], [4.71, 0.55, 12.7], [1.86, 0.55, 14.08], [2.16, 2.77, 14.27], [0.0, 0.0, 14.27], [4.25, 3.61, 14.45], [4.94, 0.84, 15.84], [2.86, 0.0, 16.03], [-0.69, 2.77, 16.03], [1.16, 3.32, 16.21], [4.02, 3.32, 17.6], [0.0, 0.0, 17.79], [2.16, 2.77, 17.79], [2.08, 0.84, 17.97], [1.39, 3.61, 19.36], [-0.69, 2.77, 19.54], [2.86, 0.0, 19.54], [4.71, 0.55, 19.73], [1.85, 0.55, 21.14], [2.09, 2.77, 21.32], [5.71, -0.0, 21.31], [4.18, 3.6, 21.46], [4.87, 0.84, 22.87], [1.45, 5.59, 23.08], [4.96, 2.77, 23.02], [1.04, 3.34, 23.22], [3.81, 3.38, 24.56], [5.76, 0.0, 24.75], [1.9, 2.75, 24.81], [2.03, 0.9, 25.09], [0.38, 6.14, 6.76], [1.02, 8.1, 7.55], [-0.97, 5.46, 7.69], [3.03, 9.14, 7.39], [3.51, 6.33, 8.79], [1.27, 5.57, 8.79], [-2.05, 8.27, 8.99], [-0.23, 8.87, 9.21], [2.64, 8.84, 10.56], [4.33, 5.52, 10.76], [0.78, 8.32, 10.76], [0.7, 6.39, 10.91], [0.0, 9.16, 12.32], [-2.08, 8.32, 12.51], [1.47, 5.55, 12.51], [3.33, 6.09, 12.7], [0.47, 6.09, 14.08], [0.78, 8.32, 14.27], [-1.39, 5.55, 14.27], [2.86, 9.16, 14.45], [3.56, 6.39, 15.84], [1.47, 5.55, 16.03], [-2.08, 8.32, 16.03], [-0.23, 8.86, 16.21], [2.63, 8.86, 17.6], [-1.39, 5.55, 17.79], [0.78, 8.32, 17.79], [0.7, 6.39, 17.97], [0.0, 9.16, 19.36], [-2.08, 8.32, 19.54], [1.47, 5.55, 19.54], [3.33, 6.09, 19.73], [0.47, 6.09, 21.11], [0.84, 8.31, 21.28], [-1.39, 5.53, 21.29], [2.92, 9.15, 21.49], [3.6, 6.38, 22.88], [2.79, 0.03, 23.16], [-1.91, 8.3, 23.02], [-0.09, 8.88, 23.26], [2.81, 8.85, 24.55], [-1.06, 5.55, 24.74], [0.97, 8.26, 24.81], [0.93, 6.41, 25.11], [2.37, 0.97, 38.04], [0.94, 2.81, 36.95], [2.38, 4.75, 36.24], [0.92, 1.97, 34.66], [2.39, 5.61, 33.85], [0.96, 3.76, 32.98], [2.36, 0.97, 31.52], [0.93, 2.82, 30.66], [2.36, 4.73, 29.88], [0.87, 1.87, 28.37], [2.38, 5.55, 27.55], [1.15, 3.56, 26.65], [-0.45, 6.51, 38.04], [-1.87, 8.35, 36.95], [-0.44, 10.3, 36.24], [3.82, 7.52, 34.66], [2.35, 0.07, 33.85], [-1.86, 9.3, 32.98], [-0.46, 6.51, 31.52], [-1.85, 8.4, 30.64], [-0.42, 10.29, 29.83], [3.87, 7.31, 28.39], [2.31, 0.07, 27.51], [-1.9, 9.14, 26.84], [5.23, 0.97, 38.04], [3.8, 2.81, 36.95], [-0.48, 4.75, 36.24], [3.78, 1.97, 34.66], [-0.47, 5.61, 33.85], [3.81, 3.76, 32.98], [5.21, 0.97, 31.53], [3.79, 2.85, 30.65], [-0.45, 4.73, 29.84], [3.84, 1.77, 28.43], [-0.37, 5.5, 27.46], [3.91, 3.65, 26.95], [2.41, 6.51, 38.04], [0.99, 8.35, 36.95], [2.42, 10.3, 36.24], [0.97, 7.52, 34.66], [5.21, 0.07, 33.85], [1.0, 9.3, 32.98], [2.42, 6.53, 31.53], [0.99, 8.37, 30.68], [2.41, 10.26, 29.88], [0.98, 7.46, 28.39], [2.4, 10.98, 27.5], [0.79, 9.19, 26.69]], "largest_force_eV_per_A": 0.017}, "run_times": ["structure search with the learned potential PET-MAD and D3 (136 atoms): 214 s on 16 vCPUs (AMD EPYC).", "r²SCAN+rVV10 potentials and edges of a bulk crystal in our DFT code (8 atoms): 5 s on 16 vCPUs (AMD EPYC).", "HSE06 band edges of a bulk crystal in our DFT code (8 atoms): 9 s on 16 vCPUs (AMD EPYC).", "r²SCAN+rVV10 relaxation of a slab in our DFT code, 3 runs (48 to 136 atoms): 72 to 571 s each on 16 vCPUs (AMD EPYC, Intel Xeon).", "r²SCAN+rVV10 single point of a slab in our DFT code, 3 runs (48 to 136 atoms): 78 to 613 s each on 16 vCPUs (AMD EPYC, Intel Xeon)."]}